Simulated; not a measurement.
{"property": "nucleation of a metal on a surface: a small cluster, flat against heaped", "metal": "Mg", "atoms": 5, "substrate": "bare ZrN(100)", "series": ["Mg clusters on bare ZrN(100), by the number of atoms", "Clusters of 5 atoms on bare ZrN(100), by the metal", "Clusters of 5 Mg atoms, by the substrate"], "slab": "The slab was cut from the bulk crystal, with 4 atomic layers. The lowest 2 are held at the bulk's places. Its cell has 104 atoms. ", "method": "Plane-wave PAW DFT, with a dipole correction, a 3×3 k-mesh and 0.15 eV of Gaussian smearing, from which the energies are extrapolated to none. r²SCAN+rVV10 (cutoff 510 eV) chose the structures. RPBE (510 eV) and PBEsol (510 eV) relaxed those again wherever they give a value, with no wider search. All are on r²SCAN+rVV10's lattice. In the DFT code each final energy had a search for lower electronic states with collinear spins, which doesn't try every magnetic order. There is no spin–orbit, zero-point or thermal term, and no vibrations were calculated. The free atom is in each method's lowest state, which needn't be the real atom's.", "search": "The learned potentials PET-MAD-S v1.6.0 and PET-OMat-S v1.0.0 (with D3) and a third one relaxed 470 random, grown and altered starts, and any that split or came within 4.3 Å of its periodic image was dropped. r²SCAN+rVV10 at 450 eV on a 2×2 k-mesh shifted off Γ began to relax 21 of their low structures, and went on with 5, of which 2 had the full settings. A potential also chose some of the relaxations' steps, but every structure here ends on DFT's own forces (at most 0.06 eV/Å, or 0.08 in the other relaxed methods).", "definitions": "A cluster is heaped if an atom sits on top of others, or stands over 1.2 Å above one and clearly further from the slab, so an upright one counts. Any other is called flat, and can be tilted, puckered or even three-dimensional. Either may be a saddle. One under which a bond of the slab has parted counts apart, as reacted. Reactions, alloying and defects weren't searched for. But for their difference, the energies are of the lower of flat and heaped, and a positive binding is a gain.", "known_errors": "This method missed our own marks against measurements. In r²SCAN+rVV10, dimers' binding on metals had a median error of 47% (0.09 eV; always guessing the measured median gives 34%), too strong in 6 of 14, with the right sign in 10 of 11 changes over 0.1 eV. Lone atoms' binding, nearly all on metals, had a median error of 26% (0.53 eV; always guessing the measured median gives 15%), too strong in 21 of 26, with the right sign in 48 of 62 changes over 0.1 eV. Whether the flat cluster of six is the lower gave the observed wetting in 50 of 59 pairs, and wrongly said 'wets' in 9 and 'does not wet' in 0, while guessing that metals alone are wetted gets 50. No nitride, silica or passivated face was among these. A search of twice the effort from another seed, on 25 random pairs of this sort, ended over 0.1 eV lower for 8 of 129 structures and as much higher for 1 (by at most 1.2 eV, or 11% of that one's binding against free atoms). It found 6 forms that the first hadn't, and missed 3. With a denser mesh (and a metal one layer thicker) or a wider sheet, the binding per atom of 12 clusters of four against free atoms moved by at most 0.09 eV (2%). Heaped less flat moved by at most 0.11 eV (10% of its mean size), but for one case whose new search missed the lowest heap, by 2.0 eV.", "doubts": ["Some of these results are doubtful; see the notes after them."], "energies_eV": {"heaped less flat, for the whole cluster (positive if flat is lower)": {"r²SCAN+rVV10": 0.92, "RPBE": 0.51, "PBEsol": 0.76}, "binding per atom, against lone adatoms": {"r²SCAN+rVV10": 0.46, "RPBE": 0.44, "PBEsol": 0.49}, "binding of the last atom, against a lone adatom": {"r²SCAN+rVV10": 0.52, "RPBE": 0.55, "PBEsol": 0.59}, "energy per atom over the bulk metal": {"r²SCAN+rVV10": 0.07, "RPBE": 0.29, "PBEsol": 0.15}, "binding per atom, against free atoms": {"r²SCAN+rVV10": 1.75, "RPBE": 1.05, "PBEsol": 1.56}, "binding against two clusters, of 3 and 2 atoms": {"r²SCAN+rVV10": 0.94, "RPBE": 0.95, "PBEsol": 1.09}}, "agreement_on_the_sign": {"heaped less flat, for the whole cluster (positive if flat is lower)": "all 3 methods agree", "binding per atom, against lone adatoms": "all 3 methods agree"}, "structures_in_r²SCAN+rVV10": {"surface_cell_ang": [[11.67, 0.0], [0.0, 11.67]], "flat": {"shape": "planar", "raised_atoms": 0, "distances_between_neighbours_ang": [3.14, 3.15, 3.16, 3.17, 3.17], "each_atom's_nearest_in_the_slab_ang": ["N 2.22", "N 2.21", "N 2.22", "N 2.20", "N 2.22"], "heights_over_the_clean_slab's_highest_atom_but_H_ang": [2.12, 2.14, 2.14, 2.17, 2.15], "largest_move_of_a_slab_atom_but_H_ang": 0.12, "atoms'_Hirshfeld_moments_muB": [0.0, 0.2, 0.1, 0.1, 0.0], "moment_of_the_cell_muB": 0.6, "work_function_eV": 3.54, "binding_within_the_cluster_lifted_off_and_frozen_eV": 0.92, "binding_of_that_frozen_cluster_to_the_slab_eV": 7.8, "distance_to_its_periodic_image_ang": 4.5, "atoms_from_its_middle_ang": ["Mg 1.26 0.67 -0.02", "Mg -0.59 -1.90 -0.01", "Mg -1.42 2.37 0.00", "Mg 3.97 -0.94 0.03", "Mg -3.23 -0.20 0.01"], "nearest_slab_atoms_ang": ["N 3.93 -1.09 -2.17", "N -0.54 -2.00 -2.21", "N -1.43 2.49 -2.22", "N -3.24 -0.20 -2.21", "N 1.27 0.70 -2.24", "Zr -0.99 0.24 -2.23", "Zr 3.53 1.20 -2.21", "Zr 6.18 -0.66 -2.19", "Zr 1.72 -1.58 -2.20", "Zr -2.80 -2.48 -2.19", "Zr -3.71 2.07 -2.18", "Zr 0.83 2.99 -2.18", "Zr -0.09 -4.27 -2.22", "Zr -1.90 4.76 -2.22", "Zr 4.41 -3.37 -2.22"]}, "heaped": {"shape": "three-dimensional", "raised_atoms": 1, "distances_between_neighbours_ang": [3.08, 3.08, 3.08, 3.08, 3.17, 3.17, 3.17, 3.17], "each_atom's_nearest_in_the_slab_ang": ["Zr 4.55", "N 2.24", "N 2.24", "N 2.24", "N 2.24"], "heights_over_the_clean_slab's_highest_atom_but_H_ang": [4.46, 2.16, 2.16, 2.16, 2.16], "largest_move_of_a_slab_atom_but_H_ang": 0.12, "atoms'_Hirshfeld_moments_muB": [0.0, 0.1, 0.1, 0.1, 0.1], "moment_of_the_cell_muB": 0.8, "work_function_eV": 3.71, "binding_within_the_cluster_lifted_off_and_frozen_eV": 1.75, "binding_of_that_frozen_cluster_to_the_slab_eV": 6.06, "distance_to_its_periodic_image_ang": 7.5, "atoms_from_its_middle_ang": ["Mg 0.00 0.00 1.84", "Mg -2.13 -0.43 -0.46", "Mg 2.13 0.43 -0.46", "Mg 0.43 -2.13 -0.46", "Mg -0.43 2.13 -0.46"], "nearest_slab_atoms_ang": ["N -2.25 -0.45 -2.70", "N 0.45 -2.25 -2.70", "N -0.45 2.25 -2.70", "N 2.25 0.45 -2.70", "Zr 0.00 0.00 -2.71", "Zr -2.73 1.82 -2.65", "Zr -1.82 -2.73 -2.65", "Zr 1.82 2.73 -2.65", "Zr 2.73 -1.82 -2.65", "Zr -4.51 -0.91 -2.69", "Zr -0.91 4.51 -2.69", "Zr 0.91 -4.51 -2.69", "Zr 4.51 0.91 -2.69"]}}, "lone_adatom": {"binding_against_the_free_atom_eV": {"r²SCAN+rVV10": 1.28, "RPBE": 0.6, "PBEsol": 1.07}, "in_r²SCAN+rVV10": {"each_atom's_nearest_in_the_slab_ang": ["N 2.18"], "heights_over_the_clean_slab's_highest_atom_but_H_ang": [2.12], "largest_move_of_a_slab_atom_but_H_ang": 0.08, "bader_charge_e": 0.36, "atoms'_Hirshfeld_moments_muB": [0.0], "moment_of_the_cell_muB": 0.0, "work_function_eV": 3.01}}, "free_atom's_unpaired_electrons": {"r²SCAN+rVV10": 0.0, "RPBE": 0.0, "PBEsol": 0.0}, "bulk_metal_cohesive_energy_eV": {"r²SCAN+rVV10": 1.82, "RPBE": 1.33, "PBEsol": 1.72}, "clean_slab_in_r²SCAN+rVV10": {"work_function_eV": 2.29}, "other_runs": "Those of the lone adatom, the clean slab and the other references are in this pair's record of two atoms, and each smaller cluster's in its own.", "notes_on_the_results": {"doubts": ["With 5 Mg a learned potential gave a lower structure that came too near its periodic image, such as an endless chain, so a larger cell may hold a lower and longer shape.", "The program questioned the state or energy of the heaped cluster of 4 in r²SCAN+rVV10 (density_in_vacuum), the heaped cluster of 4 in RPBE (density_in_vacuum), the heaped cluster of 4 in PBEsol (density_in_vacuum), the heaped cluster in r²SCAN+rVV10 (density_in_vacuum) and the heaped cluster in RPBE (density_in_vacuum)."]}, "run_times": ["relaxations with a learned potential, and not DFT, 5 runs (109 atoms): 1 to 34 s each on one shared H100.", "search for a cluster's structures on the learned potential PET-MAD-S v1.6.0 (109 atoms): 515 s on 8 vCPUs (AMD EPYC).", "search for a cluster's structures on the learned potential PET-OMat-S v1.0.0 (109 atoms): 351 s on 8 vCPUs (Intel Xeon).", "r²SCAN+rVV10 points of a first look at a cluster, in the DFT code, 7 runs (109 atoms): 11 to 18 s each on one H100.", "r²SCAN+rVV10 points of a first look at a cluster (first steps chosen on PET-MAD-S v1.6.0, corrected to them), in the DFT code, 6 runs (109 atoms): 19 to 31 s each on one H100.", "r²SCAN+rVV10 points of a first look at a cluster (first steps chosen on PET-OMat-S v1.0.0, corrected to them), in the DFT code, 8 runs (109 atoms): 16 to 29 s each on one H100.", "r²SCAN+rVV10 points that relax a cluster (first steps chosen on PET-OMat-S v1.0.0, corrected to them), in the DFT code, 3 runs (109 atoms): 23 to 36 s each on one H100.", "r²SCAN+rVV10 points that relax a cluster, with the search for lower states (first steps chosen on PET-OMat-S v1.0.0, corrected to them), in the DFT code (109 atoms): 197 s on one H100.", "r²SCAN+rVV10 points that relax a cluster, with the search for lower states (first steps chosen on PET-MAD-S v1.6.0, corrected to them), in the DFT code (109 atoms): 183 s on one H100.", "RPBE points that relax a cluster, with the search for lower states (first steps chosen on PET-OMat-S v1.0.0, corrected to them), in the DFT code (109 atoms): 52 s on one H100.", "PBEsol points that relax a cluster, with the search for lower states (first steps chosen on PET-OMat-S v1.0.0, corrected to them), in the DFT code (109 atoms): 43 s on one H100.", "r²SCAN+rVV10 single points of a cluster lifted off its slab, with the search for lower states, in the DFT code, 2 runs (5 atoms): 12 to 15 s each on one H100.", "RPBE points that relax a cluster, with the search for lower states (first steps chosen on PET-MAD-S v1.6.0, corrected to them), in the DFT code (109 atoms): 73 s on one H100.", "PBEsol points that relax a cluster, with the search for lower states (first steps chosen on PET-MAD-S v1.6.0, corrected to them), in the DFT code (109 atoms): 47 s on one H100."]}